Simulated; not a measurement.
{"formula": "Ca3Pd4", "space_group": "R-3", "property": "orbital make-up of the electronic states", "method": {"name": "r²SCAN, with Löwdin's projections of the states", "program": "our DFT code", "known_error": "In our tests on 61 crystals, our DFT code and VASP agreed within 0.05 eV on a centre and 1 point on a share nine times in ten, but another choice of orbitals often changes a share by 10 to 60% of itself, and typically moves a centre by 0.1 eV, or by 0.3 for an early metal's d and 0.7 for a metal's p."}, "notes": ["Our DFT code projects the states on free atoms' orbitals, made orthogonal by Löwdin's method, and our own script averages over energy, so counts and shares are approximate.", "A shell's centre is the mean energy of the middle 80% of its filled states, over all its element's atoms, and its marks are the means around their 10% and 90% points. Its count includes its share of the bonds, so a formally empty shell has one too.", "Energies are from the Fermi level, and states are counted down to −12 eV. A shell may have gaps between its marks, so its centre is a mean and needn't be a level. Weight in a distant band can pull a mark far out, and the centre too.", "Densities of states are of both spins, and are converged to about 5%, except beside narrow peaks and in dips. Those at the Fermi level are averaged over about 0.1 eV, so beside a steep edge they take in its tail.", "The empty d shell of Ca is projected on for the shares, and not for the counts.", "The d shell of Ca is wide enough to take in part of the neighbours' states, so its weight at the Fermi level can be too high."], "caution": "Some of these results are doubtful; see the notes after them.", "values": {"filled_shells": {"Pd 4d": {"electrons_per_atom": 9.7, "centre_eV": -2.51, "lower_mark_eV": -3.4, "upper_mark_eV": -1.5}}, "states_at_the_fermi_level_per_eV_per_atom": 0.41, "mean_states_per_eV_per_atom_in_ranges_from_the_fermi_level": {"−1.5 to 0 eV": 0.58, "−0.3 to 0 eV": 0.41, "0 to 0.3 eV": 0.34, "0 to 1.5 eV": 0.35}, "shares_at_the_fermi_level_percent": {"Ca 3d": 30, "Pd 4d": 24, "the rest": 46}, "states_at_the_fermi_level_per_eV_per_atom_of_its_element": {"Ca 3d": 0.29, "Pd 4d": 0.17}}, "structure": {"cell": {"a": 13.177, "c": 5.759}, "sites": [["Ca", "18f", 0.0427, 0.2098, 0.2346], ["Pd", "3a", 0, 0, 0], ["Pd", "3b", 0, 0, 0.5], ["Pd", "18f", 0.0528, 0.2719, 0.7197]], "relaxed_in": "r²SCAN", "starting_structure": "a guess, made by putting other elements into another crystal's structure, and relaxing or resizing it with learned potentials"}, "ground_state": {"method": "r²SCAN", "program": "our DFT code", "energy_above_hull_meV_per_atom": 70, "magnetic_order": "none"}, "notes_on_the_results": {"notes": ["Within 1.5 eV of the Fermi level the density of states, per eV and atom and averaged over about 0.1 eV, is highest (2.07) at the lower end of that range. Within 1.5 eV of the Fermi level it is lowest (0.29) at +0.35 eV.", "The rest of the states lies in shells that aren't named, such as most elements' outer s, or in no orbital, as between the atoms. At the Fermi level it is so large that the named shells are a poor description. Most metals' empty p shells aren't projected on, so their neighbours' counts and shares take in part of that weight."]}, "run_times": {"this_property": ["Our DFT code, r²SCAN single point with density of states, 2 runs (14 atoms, 7×7×7 k-mesh, 13×13×13 k-mesh for the density of states): 68 s to 2.7 min each on 16 vCPUs (Intel Xeon).", "Of these, the runs added for the analysis of the shells (methods run: r²SCAN) used 44 vCPU-minutes.", "Of these, the runs added for the analysis of the Fermi level (methods run: r²SCAN) used 18 vCPU-minutes.", "A calculation may also rest on runs that weren't added for it."]}}